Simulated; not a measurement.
{"material": "Fm-3m Ca(111) on Pnnm Bi₂O₂S(021)", "family": "metals on semiconductors and insulators", "design": {"substrate": "Bi2O2S", "film": "Ca", "fit": 1}, "method": "One abrupt interface between two stoichiometric slabs in vacuum, at 0 K, with the film strained to the substrate. Indices are on the axes of each space group's standard setting. Each crystal was relaxed beforehand in r²SCAN+rVV10 in VASP. The learned potential PET-MAD ranked its faces and endings, and with D3 chose the arrangement, and but for magnetic metals and some other magnets set the film's thinning and inner displacements and each slab's far face, which DFT holds as they are. r²SCAN+rVV10 in our DFT code (PAW, 480 eV, dipole correction) relaxed up to 6 Å on each side of the interface, and the same atoms of each slab alone, for up to three pairs of endings. The values are those of the pair with the highest work of separation less the cost of its two cuts, which is the potential's less what the bare slabs gain in DFT. Band edges are those of the unstrained bulk crystals in HSE06, plus any spin–orbit shift, lined up by the atoms' potentials in each slab's middle, and followed to the interface along any field there. The spin–orbit shifts of Bi₂O₂S are HSE06's own, on that build. They're how far the whole zone's edges move, against the mean potential, when the coupling is turned on.", "check_against_measurements": {"summary": "The barriers were compared with published measurements on 249 pairs, whatever face was measured and with a pair's two barriers related by its measured gap, and were 0.45 eV off for electrons and 0.53 for holes (root mean square), with the largest misses on wide gaps. Their differences between two substrates under one metal beat predicting none, though for electrons only narrowly without the gaps of over 5 eV, but those between two metals on one substrate didn't: they were 0.44 eV off against 0.38, though 70% of those measured at 0.2 eV or more had the right sign. The works were compared with those of 62 pairs, mostly from liquid drops on ceramics or glass and then raised by 28% (the median by which the solid metals' calculated surface energies exceed their liquids' measured surface tensions), and were 0.76 J/m² too high on average, most of all on nitrides, SiC and diamond, and their differences were worse than predicting none (1.04 against 0.54 J/m²). The dipole is unchecked. Where two metals' barriers were calculated to differ by 0.65 eV or more, the measured difference was typically a third of that, so a ranking of metals is the calculation's, and may not hold in real contacts. The 25 electron barriers that were calculated at 0.6 eV or less, with 1.5 eV or more for holes, were 0.5 eV too low on average. About a fifth of the library was added after this comparison: most of its magnets, ordered alloys and semimetals, every crystal of over 24 atoms, and those with Pr, Nd or a noble gas. Eleven electron barriers with those metals, seven of them Cr's, were then 0.77 eV off, or 0.43 without Cr on BN, which was 2.2 eV too low. Three more were stopped unfinished.", "properties": {"electron barrier": {"bar": "missed, with an error in a change of substrate of 0.63 eV, against a bar of 0.40 and 1.31 for predicting no change", "least_change_taken_as_resolved": "0.65 eV"}, "hole barrier": {"bar": "missed, with an error in a change of substrate of 0.80 eV, against a bar of 0.40 and 1.71 for predicting no change", "least_change_taken_as_resolved": "0.8 eV"}}, "failed": {"a barrier's change between two metals on one substrate": "an error of 0.44 eV, against a bar of 0.40 and 0.38 for predicting no change", "work of separation": "an error in a change of 1.04 J/m², against a bar of 0.45 and 0.54 for predicting no change"}}, "known_limit": "Against measurements of liquid metals on crystals with a gap, this method's works of separation did worse than predicting no change. They are those of ideal, clean faces, and can be many times the measured ones, above all on diamond, SiC and nitrides.", "warnings": ["Nothing tests how far the two crystals would react in time, or whether this interface could be grown. Other faces, endings or oxygen contents can give very different values."], "caution": "Some of these results are doubtful; see the notes after them.", "substrate": {"formula": "Bi2O2S", "space_group": "Pnnm", "lattice_lengths_A": [3.871, 11.922, 3.836], "face": "(021)", "cells_in_the_ending": 1, "outer_planes_before_relaxing": "Bi, O₂S at 0.7 Å, Bi₂ at 1.5 Å, O₂S at 2.3 Å (the cut goes through a plane of Bi₂, and leaves it partly filled, with Bi)", "on_the_relaxed_bare_face": "each element's outermost atom lies at a depth of 0.0 Å for Bi, 0.4 Å for O and 0.6 Å for S", "hse06_gap_eV": 1.23, "r2scan_rvv10_gap_without_spin_orbit_coupling_eV": 1.17, "spin_orbit_coupling_included": true, "bare_ionisation_energy_eV": 5.45, "bare_electron_affinity_eV": 4.22}, "film": {"formula": "Ca", "space_group": "Fm-3m", "lattice_lengths_A": [5.555, 5.555, 5.555], "face": "(111)", "cells_in_the_ending": 1, "outer_planes_before_relaxing": "Ca, Ca at 3.2 Å", "note": "The lattice lengths are the unstrained crystal's, and the bare levels the strained film's.", "bare_work_function_eV": 3.05}, "fit": "4 cells of Ca(111) on 1 of Bi₂O₂S(021), with [10-1] along [100], in 54.9 Å² and 86 atoms; the film is strained by +4.2% and −1.5% in the plane and −0.4% along its normal", "values": {"electron_barrier_eV": null, "hole_barrier_eV": null, "work_of_separation_J_per_m2": 5.45, "shortest_distance_across_A": 2.17, "interface_dipole_eV": null}, "standard_errors": {"electron_barrier_eV": null, "hole_barrier_eV": null, "interface_dipole_eV": null}, "definitions": {"electron_barrier_eV": "The substrate's conduction edge less the Fermi level.", "hole_barrier_eV": "The Fermi level less the substrate's valence edge.", "work_of_separation_J_per_m2": "The energy to part the interface into two relaxed slabs, with the film still strained.", "shortest_distance_across_A": "The shortest distance between an atom of the substrate and one of the film.", "interface_dipole_eV": "How far joining raises the film's levels against the substrate's, from where a common vacuum level puts them.", "standard_errors": "Rough allowances for tied endings, a field in a slab, charge in r²SCAN's bands or a semimetal's gap on the k-mesh. They aren't statistical, and leave out the method's own error."}, "search": ["the learned potential PET-MAD, with D3's dispersion, relaxed 32 placings, and has a work of separation of 1.54 J/m² for this one", "Bi₂O₂S ends, before relaxing and in one cell of its face, in Bi, O₂S at 0.7 Å, Bi₂ at 1.5 Å, O₂S at 2.3 Å (the cut goes through a plane of Bi₂, and leaves it partly filled, with Bi)"], "other_endings": [], "bonding": "shortest distance across 2.17 Å (Ca–O, the film's atom first); contacts within 1.17 times their covalent radii and 0.7 Å of both atoms' shortest: Ca–O 16.4 per nm² at 2.17–2.35 Å, Ca–S 18.2 per nm² at 2.67–3.06 Å, Ca–Bi 12.8 per nm² at 3.01–3.38 Å", "structure": {"cell_A": [[3.871, 0.0, 0.0], [0.0, 14.176, 0.0], [0.0, 0.0, 48.0]], "symbols": "Bi O S O Bi Bi O S O Bi Bi O S O Bi Bi O S O Bi Bi O S O Bi Bi O S O Bi Bi O S O Bi Bi O S O Bi Bi O S O Bi Bi O S O Bi Bi O S O Bi Bi O S O Bi Bi O S O Bi Bi O S O Bi Ca Ca Ca Ca Ca Ca Ca Ca Ca Ca Ca Ca Ca Ca Ca Ca", "substrate_atoms": 70, "positions_from_the_learned_potential_A": [[0.03, 5.68, 7.04], [2.13, 4.41, 7.45], [2.17, 7.66, 7.68], [1.7, 11.39, 7.76], [3.38, 10.32, 8.46], [1.69, 13.44, 8.66], [3.65, 12.47, 9.27], [0.04, 1.79, 9.36], [0.18, 5.29, 9.15], [2.15, 3.99, 9.55], [0.27, 7.28, 10.25], [2.17, 6.3, 10.92], [2.08, 9.87, 10.83], [1.72, 13.4, 10.85], [3.58, 12.42, 11.62], [1.51, 1.49, 11.82], [3.65, 0.26, 12.51], [0.0, 3.8, 12.51], [0.22, 7.33, 12.52], [2.25, 6.27, 13.2], [0.31, 9.45, 13.44], [2.16, 8.39, 14.12], [1.94, 11.92, 14.13], [1.71, 1.28, 14.13], [3.56, 0.22, 14.82], [1.62, 3.4, 15.05], [3.65, 2.34, 15.73], [0.0, 5.87, 15.74], [0.22, 9.41, 15.75], [2.25, 8.35, 16.43], [0.31, 11.53, 16.66], [2.16, 10.46, 17.35], [1.94, 14.0, 17.35], [1.71, 3.36, 17.36], [3.56, 2.3, 18.04], [1.62, 5.48, 18.28], [3.65, 4.41, 18.96], [0.0, 7.95, 18.97], [0.22, 11.49, 18.97], [2.25, 10.42, 19.65], [0.31, 13.6, 19.89], [2.16, 12.54, 20.57], [1.94, 1.9, 20.58], [1.71, 5.43, 20.58], [3.56, 4.37, 21.27], [1.62, 7.55, 21.5], [3.65, 6.49, 22.19], [0.0, 10.03, 22.19], [0.22, 13.56, 22.2], [2.25, 12.5, 22.88], [0.31, 1.5, 23.12], [2.16, 0.46, 23.79], [1.77, 4.22, 23.75], [1.75, 7.43, 23.85], [3.67, 6.15, 24.35], [1.78, 9.41, 24.76], [3.74, 8.47, 25.53], [3.85, 12.03, 25.95], [0.21, 1.63, 25.39], [2.16, 0.87, 26.1], [0.31, 3.97, 27.39], [2.16, 2.89, 26.98], [1.88, 5.95, 28.63], [1.84, 9.43, 27.14], [3.78, 8.4, 27.79], [1.62, 11.54, 27.9], [0.02, 10.3, 28.94], [0.26, 13.29, 30.21], [0.25, 2.71, 29.16], [2.27, 1.22, 29.37], [0.22, 3.59, 40.96], [0.22, 5.82, 37.87], [2.18, 4.55, 34.56], [2.15, 6.68, 31.23], [2.15, 0.05, 40.96], [2.15, 2.28, 37.87], [0.23, 1.06, 34.92], [0.29, 3.16, 31.37], [0.22, 10.68, 40.96], [0.22, 12.91, 37.87], [2.11, 11.48, 34.78], [2.18, 13.81, 32.1], [2.15, 7.14, 40.96], [2.15, 9.36, 37.87], [0.21, 8.04, 34.45], [0.09, 10.53, 31.14]], "relaxed_positions_A": [[0.03, 5.68, 7.04], [2.13, 4.41, 7.45], [2.17, 7.66, 7.68], [1.7, 11.39, 7.76], [3.38, 10.32, 8.46], [1.69, 13.44, 8.66], [3.65, 12.47, 9.27], [0.04, 1.79, 9.36], [0.18, 5.29, 9.15], [2.15, 3.99, 9.55], [0.27, 7.28, 10.25], [2.17, 6.3, 10.92], [2.08, 9.87, 10.83], [1.72, 13.4, 10.85], [3.58, 12.42, 11.62], [1.51, 1.49, 11.82], [3.65, 0.26, 12.51], [0.0, 3.8, 12.51], [0.22, 7.33, 12.52], [2.25, 6.27, 13.2], [0.31, 9.45, 13.44], [2.16, 8.39, 14.12], [1.94, 11.92, 14.13], [1.71, 1.28, 14.13], [3.56, 0.22, 14.82], [1.62, 3.4, 15.05], [3.65, 2.34, 15.73], [0.0, 5.87, 15.74], [0.22, 9.41, 15.75], [2.25, 8.35, 16.43], [0.31, 11.53, 16.66], [2.16, 10.46, 17.35], [1.94, 14.0, 17.35], [1.71, 3.36, 17.36], [3.56, 2.3, 18.04], [1.62, 5.48, 18.28], [3.65, 4.41, 18.96], [0.0, 7.95, 18.97], [0.22, 11.49, 18.97], [2.25, 10.42, 19.65], [0.31, 13.6, 19.89], [2.16, 12.54, 20.57], [1.94, 1.9, 20.58], [1.71, 5.43, 20.58], [3.56, 4.37, 21.27], [1.62, 7.55, 21.5], [3.65, 6.49, 22.19], [0.0, 10.03, 22.19], [0.22, 13.56, 22.2], [2.25, 12.5, 22.88], [0.31, 1.5, 23.12], [2.1, 0.44, 23.78], [1.87, 3.91, 23.84], [1.73, 7.47, 23.83], [3.65, 6.41, 24.41], [1.71, 9.39, 25.25], [3.67, 8.37, 25.4], [3.91, 12.14, 25.5], [0.07, 1.46, 25.47], [2.01, 0.33, 26.04], [0.0, 3.44, 26.49], [1.95, 2.45, 27.13], [1.69, 4.54, 31.78], [1.73, 8.72, 27.38], [1.73, 6.58, 27.44], [-0.03, 12.82, 28.1], [-0.35, 8.06, 30.59], [1.49, 10.66, 32.36], [-0.04, 3.86, 28.76], [-0.14, 0.56, 31.19], [1.28, 4.41, 39.84], [1.28, 6.64, 36.75], [3.59, 5.1, 33.67], [-0.22, 5.78, 30.04], [3.21, 0.87, 39.84], [3.21, 3.09, 36.75], [1.68, 1.9, 33.32], [-2.0, 2.77, 29.38], [1.28, 11.5, 39.84], [1.28, 13.72, 36.75], [3.43, 12.41, 33.62], [1.84, 12.48, 30.44], [3.21, 7.96, 39.84], [3.21, 10.18, 36.75], [-0.44, 8.7, 32.66], [-2.3, 8.89, 29.6]], "largest_force_eV_per_A": 0.213}, "notes_on_the_results": {"warnings": ["Bi₂O₂S's bare levels, and so the dipole, are those of its partly filled plane, and may be far from a real surface's. So may the line-up, where the crystals hardly bond.", "The joined cell has rearranged, moving an atom of S in Bi₂O₂S by 5.3 Å and an atom of Ca in Ca by 4.4 Å, and another search could end elsewhere.", "The crystals have begun to react or mix, and the values include that. These atoms have lost at least half of their shortest bonds to their own crystal, and are bonded to the other: 2 S of Bi₂O₂S (from Bi to Ca), 3 O of Bi₂O₂S (from Bi to Ca) and 3 Bi of Bi₂O₂S (from O to Ca).", "In the joined cell, through much of the slab of Ca, some distances between neighbours have changed by about 0.5 Å beyond any strain, so it may no longer have the structure that is named.", "Relaxation hadn't settled in the joined cell (0.21 eV/Å).", "The comparison with measurements had no search of the whole zone, and took every spin–orbit shift from r²SCAN, so it doesn't test how the edges of Bi₂O₂S are found here."], "why_null": "Values of electron_barrier_eV, hole_barrier_eV and interface_dipole_eV that aren't known to be sound are left out."}, "run_times": ["structure search with the learned potential PET-MAD and D3 (86 atoms): 261 s on 16 vCPUs (AMD EPYC).", "r²SCAN+rVV10 potentials and edges of a bulk crystal in our DFT code (10 atoms): 5 s on 16 vCPUs (AMD EPYC).", "HSE06 band edges of a bulk crystal in our DFT code (10 atoms): 12 s on 16 vCPUs (AMD EPYC).", "r²SCAN+rVV10 relaxation of a slab in our DFT code, 4 runs (70 to 86 atoms): 55 to 1,499 s each on 16 vCPUs (AMD EPYC, Intel Xeon).", "r²SCAN+rVV10 single point of a slab in our DFT code, 2 runs (70 to 86 atoms): 59 to 95 s each on 16 vCPUs (AMD EPYC).", "r²SCAN+rVV10 relaxation of a slab in our DFT code (16 atoms): 46 s on 16 vCPUs (Intel Xeon).", "r²SCAN+rVV10 single point of a slab in our DFT code (16 atoms): 48 s on 16 vCPUs (Intel Xeon).", "HSE06 band edges of Bi₂O₂S, at listed points and over the zone, in our DFT code (10 atoms): 16 s on 16 vCPUs (AMD EPYC).", "HSE06 band edges of Bi₂O₂S over the zone, without and with spin–orbit coupling, each started from r²SCAN, in our DFT code (10 atoms): 203 s on 16 vCPUs (Intel Xeon)."]}